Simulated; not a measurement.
{"material": "P6₃/mmc Ho(0001) on Fm-3m SrSe(100)", "family": "metals on semiconductors and insulators", "design": {"substrate": "SrSe", "film": "Ho", "fit": 1}, "method": "One abrupt interface between two stoichiometric slabs in vacuum, at 0 K, with the film strained to the substrate. Indices are on the axes of each space group's standard setting. Each crystal was relaxed beforehand in r²SCAN+rVV10 in VASP. The learned potential PET-MAD ranked its faces and endings, and with D3 chose the arrangement, and but for magnetic metals and some other magnets set the film's thinning and inner displacements and each slab's far face, which DFT holds as they are. r²SCAN+rVV10 in our DFT code (PAW, 480 eV, dipole correction) relaxed up to 6 Å on each side of the interface, and the same atoms of each slab alone, for up to three pairs of endings. The values are those of the pair with the highest work of separation less the cost of its two cuts, which is the potential's less what the bare slabs gain in DFT. Band edges are those of the unstrained bulk crystals in HSE06, plus any spin–orbit shift from r²SCAN in VASP, lined up by the atoms' potentials in each slab's middle, and followed to the interface along any field there.", "check_against_measurements": {"summary": "The barriers were compared with published measurements on 249 pairs, whatever face was measured and with a pair's two barriers related by its measured gap, and were 0.45 eV off for electrons and 0.53 for holes (root mean square), with the largest misses on wide gaps. Their differences between two substrates under one metal beat predicting none, though for electrons only narrowly without the gaps of over 5 eV, but those between two metals on one substrate didn't: they were 0.44 eV off against 0.38, though 70% of those measured at 0.2 eV or more had the right sign. The works were compared with those of 62 pairs, mostly from liquid drops on ceramics or glass and then raised by 28% (the median by which the solid metals' calculated surface energies exceed their liquids' measured surface tensions), and were 0.76 J/m² too high on average, most of all on nitrides, SiC and diamond, and their differences were worse than predicting none (1.04 against 0.54 J/m²). The dipole is unchecked. Where two metals' barriers were calculated to differ by 0.65 eV or more, the measured difference was typically a third of that, so a ranking of metals is the calculation's, and may not hold in real contacts. The 25 electron barriers that were calculated at 0.6 eV or less, with 1.5 eV or more for holes, were 0.5 eV too low on average. About a fifth of the library was added after this comparison: most of its magnets, ordered alloys and semimetals, every crystal of over 24 atoms, and those with Pr, Nd or a noble gas. Eleven electron barriers with those metals, seven of them Cr's, were then 0.77 eV off, or 0.43 without Cr on BN, which was 2.2 eV too low. Three more were stopped unfinished.", "properties": {"electron barrier": {"bar": "missed, with an error in a change of substrate of 0.63 eV, against a bar of 0.40 and 1.31 for predicting no change", "least_change_taken_as_resolved": "0.65 eV"}, "hole barrier": {"bar": "missed, with an error in a change of substrate of 0.80 eV, against a bar of 0.40 and 1.71 for predicting no change", "least_change_taken_as_resolved": "0.8 eV"}}, "failed": {"a barrier's change between two metals on one substrate": "an error of 0.44 eV, against a bar of 0.40 and 0.38 for predicting no change", "work of separation": "an error in a change of 1.04 J/m², against a bar of 0.45 and 0.54 for predicting no change"}}, "known_limit": "Against measurements of liquid metals on crystals with a gap, this method's works of separation did worse than predicting no change. They are those of ideal, clean faces, and can be many times the measured ones, above all on diamond, SiC and nitrides. Where our DFT code holds a lanthanide's 4f shell in the core, it uses pslibrary's PAW files with an added f projector. That projector was set by agreement with VASP, so a repeat in VASP isn't wholly independent. Our DFT code often warns that a k-mesh, which is shifted off Γ, lacks the crystal's symmetry. For 107 bulk crystals with that warning, the HSE06 gaps were within 0.1 eV of VASP's. Its effect on the slabs is untested.", "warnings": ["The 4f electrons of Ho are held in the core, as for a trivalent atom, by pslibrary's PAW files with an added f projector that was set by agreement with VASP.", "Nothing tests how far the two crystals would react in time, or whether this interface could be grown. Other faces, endings or oxygen contents can give very different values."], "caution": "Some of these results are doubtful; see the notes after them.", "substrate": {"formula": "SrSe", "space_group": "Fm-3m", "lattice_lengths_A": [6.251, 6.251, 6.251], "face": "(100)", "cells_in_the_ending": 1, "outer_planes_before_relaxing": "SrSe, SrSe at 3.1 Å", "on_the_relaxed_bare_face": "each element's outermost atom lies at a depth of 0.0 Å for Se and 0.1 Å for Sr", "hse06_gap_eV": 2.94, "r2scan_rvv10_gap_without_spin_orbit_coupling_eV": 2.6, "spin_orbit_coupling_included": true, "bare_ionisation_energy_eV": 4.91, "bare_electron_affinity_eV": 1.97}, "film": {"formula": "Ho", "space_group": "P6_3/mmc", "lattice_lengths_A": [3.595, 3.595, 5.544], "face": "(0001)", "cells_in_the_ending": 1, "outer_planes_before_relaxing": "Ho, Ho at 2.8 Å", "note": "The lattice lengths are the unstrained crystal's, and the bare levels the strained film's.", "bare_work_function_eV": 3.29}, "fit": "5 cells of Ho(0001) on 3 of SrSe(100), with [1-100] along [001], in 58.6 Å² and 61 atoms; the film is strained by +4.3% and +0.4% in the plane and −1.6% along its normal", "values": {"electron_barrier_eV": 0.14, "hole_barrier_eV": 2.8, "work_of_separation_J_per_m2": 0.87, "shortest_distance_across_A": 3.08, "interface_dipole_eV": 1.19}, "standard_errors": {"electron_barrier_eV": 0.2, "hole_barrier_eV": 0.2, "interface_dipole_eV": 0.2}, "definitions": {"electron_barrier_eV": "The substrate's conduction edge less the Fermi level.", "hole_barrier_eV": "The Fermi level less the substrate's valence edge.", "work_of_separation_J_per_m2": "The energy to part the interface into two relaxed slabs, with the film still strained.", "shortest_distance_across_A": "The shortest distance between an atom of the substrate and one of the film.", "interface_dipole_eV": "How far joining raises the film's levels against the substrate's, from where a common vacuum level puts them.", "standard_errors": "Rough allowances for tied endings, a field in a slab, charge in r²SCAN's bands or a semimetal's gap on the k-mesh. They aren't statistical, and leave out the method's own error."}, "search": ["the learned potential PET-MAD, with D3's dispersion, relaxed 32 placings, and has a work of separation of 0.90 J/m² for this one", "SrSe ends, before relaxing and in one cell of its face, in SrSe, SrSe at 3.1 Å", "Ho ends, before relaxing and in one cell of its face, in Ho, Ho at 2.8 Å", "the potential has no spin, and was given Y in place of Ho"], "other_endings": [], "bonding": "shortest distance across 3.08 Å (Ho–Se, the film's atom first); contacts within 1.17 times their covalent radii and 0.7 Å of both atoms' shortest: Ho–Se 11.9 per nm² at 3.08–3.64 Å, Ho–Sr 11.9 per nm² at 3.57–3.96 Å", "structure": {"cell_A": [[4.42, 4.42, 0.0], [-8.84, 4.42, 0.0], [0.0, 0.0, 43.2]], "symbols": "Sr Se Sr Se Sr Se Sr Se Sr Se Sr Se Sr Se Sr Se Sr Se Sr Se Sr Se Sr Se Sr Se Sr Se Sr Se Sr Se Sr Se Sr Se Ho Ho Ho Ho Ho Ho Ho Ho Ho Ho Ho Ho Ho Ho Ho Ho Ho Ho Ho Ho Ho Ho Ho Ho Ho", "substrate_atoms": 36, "positions_from_the_learned_potential_A": [[-2.21, 6.63, 6.81], [-4.42, 4.42, 6.73], [-4.42, 4.43, 9.85], [-2.21, 6.63, 9.87], [-2.21, 6.63, 12.98], [-4.42, 4.42, 12.98], [-4.42, 4.42, 16.11], [-2.21, 6.63, 16.11], [-2.2, 6.62, 19.19], [-4.42, 4.42, 19.23], [-4.42, 4.41, 22.23], [-2.18, 6.64, 22.57], [2.21, 2.21, 6.81], [0.0, 0.0, 6.73], [-8.84, 4.43, 9.85], [2.21, 2.21, 9.87], [-6.63, 6.63, 12.98], [-0.0, 0.0, 12.98], [-0.0, 0.0, 16.11], [2.21, 2.21, 16.11], [-6.63, 6.62, 19.2], [-4.42, 8.83, 19.23], [-4.43, 8.83, 22.23], [-6.66, 6.6, 22.59], [-2.21, 2.21, 6.81], [0.0, 4.42, 6.73], [0.0, 4.43, 9.85], [-2.21, 2.21, 9.87], [-2.21, 2.21, 12.98], [0.0, 4.42, 12.98], [0.0, 4.42, 16.11], [-2.21, 2.21, 16.11], [-2.21, 2.21, 19.2], [0.0, 4.42, 19.23], [0.0, 4.41, 22.24], [-2.21, 2.22, 22.54], [-3.04, 5.29, 36.47], [-1.01, 4.67, 33.76], [-3.04, 5.3, 30.94], [-0.98, 4.68, 28.06], [-2.9, 5.41, 25.33], [3.15, 3.52, 36.47], [-3.66, 7.32, 33.76], [3.15, 3.53, 30.94], [-3.65, 7.33, 28.08], [2.99, 3.44, 25.39], [-6.57, 4.4, 36.47], [-4.55, 3.79, 33.76], [-6.58, 4.41, 30.94], [-4.54, 3.8, 28.06], [-6.6, 4.44, 25.31], [0.5, 6.17, 36.47], [-1.89, 1.13, 33.76], [0.5, 6.18, 30.94], [-1.9, 1.16, 28.12], [0.59, 6.29, 25.32], [-0.38, 2.63, 36.47], [1.64, 2.02, 33.76], [-0.39, 2.65, 30.94], [1.64, 2.0, 28.12], [-0.4, 2.49, 25.35]], "relaxed_positions_A": [[-2.21, 6.63, 6.81], [-4.42, 4.42, 6.73], [-4.42, 4.43, 9.85], [-2.21, 6.63, 9.87], [-2.21, 6.63, 12.98], [-4.42, 4.42, 12.98], [-4.42, 4.42, 16.11], [-2.21, 6.63, 16.11], [-2.23, 6.62, 19.24], [-4.45, 4.42, 19.21], [-4.45, 4.4, 22.23], [-2.22, 6.63, 22.48], [2.21, 2.21, 6.81], [0.0, 0.0, 6.73], [-8.84, 4.43, 9.85], [2.21, 2.21, 9.87], [-6.63, 6.63, 12.98], [0.0, 0.0, 12.98], [0.0, 0.0, 16.11], [2.21, 2.21, 16.11], [-6.66, 6.61, 19.25], [-4.44, 8.82, 19.22], [-4.51, 8.76, 22.26], [-6.76, 6.55, 22.7], [-2.21, 2.21, 6.81], [0.0, 4.42, 6.73], [0.0, 4.43, 9.85], [-2.21, 2.21, 9.87], [-2.21, 2.21, 12.98], [0.0, 4.42, 12.98], [0.0, 4.42, 16.11], [-2.21, 2.21, 16.11], [-2.23, 2.2, 19.25], [-0.01, 4.41, 19.21], [-0.05, 4.41, 22.24], [-2.25, 2.2, 22.47], [-2.97, 5.31, 36.3], [-0.94, 4.7, 33.59], [-2.98, 5.32, 30.77], [-0.91, 4.68, 27.95], [-2.83, 5.51, 25.29], [3.22, 3.55, 36.3], [-3.6, 7.35, 33.59], [3.21, 3.56, 30.77], [-3.59, 7.35, 28.04], [3.04, 3.5, 25.47], [-6.51, 4.43, 36.3], [-4.48, 3.81, 33.59], [-6.51, 4.44, 30.77], [-4.49, 3.84, 27.97], [-6.58, 4.52, 25.29], [0.56, 6.2, 36.3], [-1.83, 1.16, 33.59], [0.56, 6.21, 30.77], [-1.86, 1.19, 28.06], [0.74, 6.36, 25.28], [-0.32, 2.66, 36.3], [1.71, 2.05, 33.59], [-0.32, 2.67, 30.77], [1.68, 2.0, 28.04], [-0.28, 2.45, 25.3]], "largest_force_eV_per_A": 0.044}, "notes_on_the_results": {"warnings": ["The Fermi level has reached r²SCAN's own conduction band, whose carriers hold it back, so the barriers are less sure. The edges are read just behind the relaxed atoms."]}, "run_times": ["structure search with the learned potential PET-MAD and D3 (61 atoms): 101 s on 16 vCPUs (AMD EPYC).", "r²SCAN+rVV10 potentials and edges of a bulk crystal in our DFT code (2 atoms): 7 s on 16 vCPUs (Intel Xeon).", "HSE06 band edges of a bulk crystal in our DFT code (2 atoms): 6 s on 16 vCPUs (AMD EPYC).", "r²SCAN+rVV10 relaxation of a slab in our DFT code, 3 runs (25 to 61 atoms): 25 to 193 s each on 16 vCPUs (AMD EPYC).", "r²SCAN+rVV10 single point of a slab in our DFT code, 3 runs (25 to 61 atoms): 44 to 220 s each on 16 vCPUs (AMD EPYC, Intel Xeon)."]}